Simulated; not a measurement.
{"formula": "Sr2Al3O6F", "space_group": "P-1", "property": "Bader charges", "method": {"name": "r²SCAN, with Bader's analysis of the density", "program": "our DFT code", "known_error": "In our tests on over 100 crystals, our DFT code's and VASP's mean charges of an element differed by 0.01 e in the median, and by about 0.3 e at most, in perchlorates, where our DFT code's match a calculation with all the electrons."}, "notes": ["A Bader charge is not an oxidation state: in a salt it's usually smaller, and in an alloy it also counts how the atoms share the space.", "Our own script averages the atoms' charges, and gives any maximum of the density on a bond between two like atoms of a non-metal or metalloid to those atoms.", "The remaining notes are on the crystal's structure and ground state.", "The gap in r²SCAN is typically 20 to 30% too narrow, by our tests."], "structure": {"cell": {"a": 7.205, "b": 10.507, "c": 10.562, "alpha": 114.32, "beta": 103.05, "gamma": 103.58}, "sites": [["Sr", "2i", 0.1696, 0.4073, 0.3682], ["Sr", "2i", 0.1896, 0.3431, 0.9646], ["Sr", "2i", 0.224, 0.9907, 0.9998], ["Sr", "2i", 0.2409, 0.0371, 0.4076], ["Al", "2i", 0.0219, 0.7584, 0.458], ["Al", "2i", 0.2584, 0.6991, 0.2379], ["Al", "2i", 0.3386, 0.7237, 0.6839], ["Al", "2i", 0.3419, 0.682, 0.9566], ["Al", "2i", 0.3903, 0.0404, 0.7287], ["Al", "2i", 0.4353, 0.4567, 0.7021], ["O", "2i", 0.0566, 0.7388, 0.2935], ["O", "2i", 0.1223, 0.6521, 0.5232], ["O", "2i", 0.1402, 0.9498, 0.5952], ["O", "2i", 0.1779, 0.6504, 0.0485], ["O", "2i", 0.2352, 0.2926, 0.5547], ["O", "2i", 0.2411, 0.7368, 0.8272], ["O", "2i", 0.3205, 0.5555, 0.2573], ["O", "2i", 0.3998, 0.5223, 0.8726], ["O", "2i", 0.4205, 0.1661, 0.9127], ["O", "2i", 0.4531, 0.5899, 0.6402], ["O", "2i", 0.4661, 0.8707, 0.3451], ["O", "2i", 0.4982, 0.9075, 0.7408], ["F", "2i", 0.0324, 0.9514, 0.1548], ["F", "2i", 0.1335, 0.2119, 0.1264]], "relaxed_in": "r²SCAN", "starting_structure": "a guess, made by putting other elements into another crystal's structure, and relaxing or resizing it with learned potentials"}, "values": {"mean_charges_e": {"Sr": 1.67, "Al": 2.56, "O": -1.69, "F": -0.86}, "mean_basin_volumes_Å3": {"Sr": 17.0, "Al": 3.5, "O": 17.6, "F": 14.7}}, "ground_state": {"method": "r²SCAN", "program": "our DFT code", "energy_above_hull_meV_per_atom": 0, "magnetic_order": "none"}, "run_times": {"this_property": ["Our DFT code, r²SCAN single point with Bader charges (48 atoms, 80 k-points): 45 s on 16 vCPUs (AMD EPYC)."]}}